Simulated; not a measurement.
{"material": "Pm-3m CoAl(110) on Fm-3m Ba₂MgWO₆(110)", "family": "metals on semiconductors and insulators", "design": {"substrate": "Ba2MgWO6", "film": "CoAl", "fit": 1}, "method": "One abrupt interface between two stoichiometric slabs in vacuum, at 0 K, with the film strained to the substrate. Indices are on the axes of each space group's standard setting. Each crystal was relaxed beforehand in r²SCAN+rVV10 in VASP. The learned potential PET-MAD ranked its faces and endings, and with D3 chose the arrangement, and but for magnetic metals and some other magnets set the film's thinning and inner displacements and each slab's far face, which DFT holds as they are. r²SCAN+rVV10 in our DFT code (PAW, 480 eV, dipole correction) relaxed up to 6 Å on each side of the interface, and the same atoms of each slab alone, for up to three pairs of endings. The values are those of the pair with the highest work of separation less the cost of its two cuts, which is the potential's less what the bare slabs gain in DFT. Band edges are those of the unstrained bulk crystals in HSE06, plus any spin–orbit shift from r²SCAN in VASP, lined up by the atoms' potentials in each slab's middle, and followed to the interface along any field there.", "check_against_measurements": {"summary": "The barriers were compared with published measurements on 249 pairs, whatever face was measured and with a pair's two barriers related by its measured gap, and were 0.45 eV off for electrons and 0.53 for holes (root mean square), with the largest misses on wide gaps. Their differences between two substrates under one metal beat predicting none, though for electrons only narrowly without the gaps of over 5 eV, but those between two metals on one substrate didn't: they were 0.44 eV off against 0.38, though 70% of those measured at 0.2 eV or more had the right sign. The works were compared with those of 62 pairs, mostly from liquid drops on ceramics or glass and then raised by 28% (the median by which the solid metals' calculated surface energies exceed their liquids' measured surface tensions), and were 0.76 J/m² too high on average, most of all on nitrides, SiC and diamond, and their differences were worse than predicting none (1.04 against 0.54 J/m²). The dipole is unchecked. Where two metals' barriers were calculated to differ by 0.65 eV or more, the measured difference was typically a third of that, so a ranking of metals is the calculation's, and may not hold in real contacts. The 25 electron barriers that were calculated at 0.6 eV or less, with 1.5 eV or more for holes, were 0.5 eV too low on average. About a fifth of the library was added after this comparison: most of its magnets, ordered alloys and semimetals, every crystal of over 24 atoms, and those with Pr, Nd or a noble gas. Eleven electron barriers with those metals, seven of them Cr's, were then 0.77 eV off, or 0.43 without Cr on BN, which was 2.2 eV too low. Three more were stopped unfinished.", "properties": {"electron barrier": {"bar": "missed, with an error in a change of substrate of 0.63 eV, against a bar of 0.40 and 1.31 for predicting no change", "least_change_taken_as_resolved": "0.65 eV"}, "hole barrier": {"bar": "missed, with an error in a change of substrate of 0.80 eV, against a bar of 0.40 and 1.71 for predicting no change", "least_change_taken_as_resolved": "0.8 eV"}}, "failed": {"a barrier's change between two metals on one substrate": "an error of 0.44 eV, against a bar of 0.40 and 0.38 for predicting no change", "work of separation": "an error in a change of 1.04 J/m², against a bar of 0.45 and 0.54 for predicting no change"}}, "known_limit": "Against measurements of liquid metals on crystals with a gap, this method's works of separation did worse than predicting no change. They are those of ideal, clean faces, and can be many times the measured ones, above all on diamond, SiC and nitrides. Our DFT code often warns that a k-mesh, which is shifted off Γ, lacks the crystal's symmetry. For 107 bulk crystals with that warning, the HSE06 gaps were within 0.1 eV of VASP's. Its effect on the slabs is untested.", "warnings": ["Nothing tests how far the two crystals would react in time, or whether this interface could be grown. Other faces, endings or oxygen contents can give very different values."], "caution": "Some of these results are doubtful; see the notes after them.", "substrate": {"formula": "Ba2MgWO6", "space_group": "Fm-3m", "lattice_lengths_A": [8.076, 8.076, 8.076], "face": "(110)", "cells_in_the_ending": 1, "outer_planes_before_relaxing": "O₂, Ba₂MgWO₂ at 1.4 Å, O₄ at 2.8 Å (the cut goes through a plane of O₄, and leaves it partly filled, with O₂)", "on_the_relaxed_bare_face": "each element's outermost atom lies at a depth of 0.0 Å for O, 1.1 Å for W, 1.3 Å for Ba and 1.6 Å for Mg", "hse06_gap_eV": 4.29, "r2scan_rvv10_gap_without_spin_orbit_coupling_eV": 3.31, "spin_orbit_coupling_included": true, "bare_ionisation_energy_eV": 7.06, "bare_electron_affinity_eV": 2.77}, "film": {"formula": "CoAl", "space_group": "Pm-3m", "lattice_lengths_A": [2.817, 2.817, 2.817], "face": "(110)", "cells_in_the_ending": 1, "outer_planes_before_relaxing": "CoAl, CoAl at 2.0 Å", "on_the_relaxed_bare_face": "each element's outermost atom lies at a depth of 0.0 Å for Al and 0.2 Å for Co", "note": "The lattice lengths are the unstrained crystal's, and the bare levels the strained film's.", "bare_work_function_eV": 4.98}, "fit": "4 cells of CoAl(110) on 1 of Ba₂MgWO₆(110), with [001] along [1-10], in 46.1 Å² and 118 atoms; the film is strained by +1.4% and +1.4% in the plane and −0.3% along its normal", "values": {"electron_barrier_eV": 0.25, "hole_barrier_eV": 4.04, "work_of_separation_J_per_m2": 1.41, "shortest_distance_across_A": 1.91, "interface_dipole_eV": 1.96}, "standard_errors": {"electron_barrier_eV": 0.2, "hole_barrier_eV": 0.2, "interface_dipole_eV": 0.2}, "definitions": {"electron_barrier_eV": "The substrate's conduction edge less the Fermi level.", "hole_barrier_eV": "The Fermi level less the substrate's valence edge.", "work_of_separation_J_per_m2": "The energy to part the interface into two relaxed slabs, with the film still strained.", "shortest_distance_across_A": "The shortest distance between an atom of the substrate and one of the film.", "interface_dipole_eV": "How far joining raises the film's levels against the substrate's, from where a common vacuum level puts them.", "standard_errors": "Rough allowances for tied endings, a field in a slab, charge in r²SCAN's bands or a semimetal's gap on the k-mesh. They aren't statistical, and leave out the method's own error."}, "search": ["the learned potential PET-MAD, with D3's dispersion, relaxed 32 placings, and has a work of separation of 1.50 J/m² for this one", "Ba₂MgWO₆ ends, before relaxing and in one cell of its face, in O₂, Ba₂MgWO₂ at 1.4 Å, O₄ at 2.8 Å (the cut goes through a plane of O₄, and leaves it partly filled, with O₂)", "CoAl ends, before relaxing and in one cell of its face, in CoAl, CoAl at 2.0 Å"], "other_endings": [], "bonding": "shortest distance across 1.91 Å (Al–O, the film's atom first); contacts within 1.17 times their covalent radii and 0.7 Å of both atoms' shortest: Al–O 4.3 per nm² at 1.91–1.93 Å, Co–O 4.3 per nm² at 2.06–2.10 Å, Co–Ba 2.2 per nm² at 3.28 Å, Al–Ba 4.3 per nm² at 3.30–3.77 Å", "structure": {"cell_A": [[5.71, 0.0, 0.0], [0.0, 8.076, 0.0], [0.0, 0.0, 44.8]], "symbols": "O O Ba Ba Mg W O O O O O O Ba Ba Mg W O O O O O O Ba Ba Mg W O O O O O O Ba Ba Mg W O O O O O O Ba Ba Mg W O O O O O O Ba Ba Mg W O O O O O O Ba Ba Mg W O O O O Co Al Co Al Co Al Co Al Co Al Co Al Co Al Co Al Co Al Co Al Co Al Co Al Co Al Co Al Co Al Co Al Co Al Co Al Co Al Co Al Co Al Co Al Co Al Co Al", "substrate_atoms": 70, "positions_from_the_learned_potential_A": [[4.3, 4.04, 6.77], [1.41, 4.04, 6.77], [2.86, 2.2, 8.05], [2.86, 5.88, 8.05], [5.71, 0.0, 8.34], [5.71, 4.04, 7.87], [5.71, 6.05, 8.01], [5.71, 2.03, 8.02], [1.37, 4.04, 9.42], [4.34, 4.04, 9.42], [1.54, 8.07, 9.49], [4.17, 8.07, 9.49], [0.0, 5.98, 10.86], [0.0, 2.1, 10.86], [2.85, 4.04, 10.88], [2.86, 0.0, 10.92], [2.85, 1.92, 10.9], [2.85, 6.16, 10.91], [4.22, 0.0, 12.26], [1.49, 0.0, 12.26], [4.35, 4.04, 12.39], [1.36, 4.04, 12.39], [2.86, 2.02, 13.75], [2.86, 6.06, 13.75], [0.0, 0.0, 13.75], [0.0, 4.04, 13.75], [0.0, 5.97, 13.75], [0.0, 2.11, 13.75], [1.36, 4.04, 15.12], [4.35, 4.04, 15.12], [1.49, 0.0, 15.24], [4.22, 0.0, 15.24], [0.0, 6.06, 16.61], [0.0, 2.02, 16.61], [2.86, 4.04, 16.61], [2.86, 0.0, 16.61], [2.86, 1.93, 16.61], [2.86, 6.15, 16.61], [4.22, 0.0, 17.97], [1.49, 0.0, 17.97], [4.35, 4.04, 18.1], [1.36, 4.04, 18.1], [2.86, 2.02, 19.46], [2.86, 6.06, 19.46], [0.0, 0.0, 19.46], [0.0, 4.04, 19.46], [0.0, 5.97, 19.46], [0.0, 2.11, 19.46], [1.36, 4.04, 20.83], [4.35, 4.04, 20.83], [1.48, 8.08, 21.02], [4.23, 8.07, 21.03], [0.0, 6.06, 22.29], [0.0, 2.02, 22.28], [2.86, 4.04, 22.28], [2.85, 8.07, 22.35], [2.85, 1.92, 22.35], [2.86, 6.15, 22.35], [4.2, 8.07, 23.78], [1.52, 8.07, 23.78], [4.32, 4.05, 23.8], [1.4, 4.06, 23.82], [2.86, 2.03, 25.11], [2.87, 5.98, 25.16], [5.71, 0.04, 25.15], [5.71, 4.05, 25.11], [5.71, 5.96, 25.12], [5.71, 2.14, 25.07], [1.33, 3.98, 26.59], [4.34, 4.0, 26.56], [0.67, 2.98, 37.89], [2.1, 5.0, 38.03], [0.67, 4.99, 35.97], [2.1, 2.97, 36.01], [0.67, 2.97, 34.02], [2.1, 4.99, 34.02], [0.68, 4.99, 32.05], [2.1, 2.98, 32.03], [0.65, 2.99, 30.06], [2.13, 5.0, 30.06], [0.79, 5.13, 28.18], [2.0, 2.98, 28.07], [0.67, 7.01, 37.89], [2.1, 0.96, 38.03], [0.67, 0.95, 35.97], [2.1, 7.01, 36.01], [0.67, 7.01, 34.02], [2.1, 0.95, 34.02], [0.67, 0.96, 32.05], [2.1, 7.01, 32.05], [0.67, 7.0, 30.11], [2.09, 0.96, 30.07], [0.65, 0.97, 28.14], [2.11, 7.11, 28.13], [3.53, 2.98, 37.89], [4.95, 5.0, 38.03], [3.53, 4.99, 35.97], [4.95, 2.97, 36.01], [3.53, 2.97, 34.02], [4.95, 4.99, 34.02], [3.53, 4.99, 32.05], [4.95, 2.98, 32.04], [3.52, 2.99, 30.06], [4.99, 5.0, 30.07], [3.66, 5.11, 28.17], [4.87, 2.92, 28.0], [3.53, 7.01, 37.89], [4.95, 0.96, 38.03], [3.53, 0.95, 35.97], [4.95, 7.01, 36.01], [3.53, 7.01, 34.02], [4.95, 0.95, 34.02], [3.52, 0.96, 32.05], [4.96, 7.01, 32.05], [3.54, 7.0, 30.11], [4.94, 0.96, 30.06], [3.49, 0.98, 28.15], [4.97, 7.1, 28.05]], "relaxed_positions_A": [[4.3, 4.04, 6.77], [1.41, 4.04, 6.77], [2.86, 2.2, 8.05], [2.86, 5.88, 8.05], [5.71, 0.0, 8.34], [5.71, 4.04, 7.87], [5.71, 6.05, 8.01], [5.71, 2.03, 8.02], [1.37, 4.04, 9.42], [4.34, 4.04, 9.42], [1.54, 8.07, 9.49], [4.17, 8.07, 9.49], [0.0, 5.98, 10.86], [0.0, 2.1, 10.86], [2.85, 4.04, 10.88], [2.86, 0.0, 10.92], [2.85, 1.92, 10.9], [2.85, 6.16, 10.91], [4.22, 0.0, 12.26], [1.49, 0.0, 12.26], [4.35, 4.04, 12.39], [1.36, 4.04, 12.39], [2.86, 2.02, 13.75], [2.86, 6.06, 13.75], [0.0, 0.0, 13.75], [0.0, 4.04, 13.75], [0.0, 5.97, 13.75], [0.0, 2.11, 13.75], [1.36, 4.04, 15.12], [4.35, 4.04, 15.12], [1.49, 0.0, 15.24], [4.22, 0.0, 15.24], [0.0, 6.06, 16.61], [0.0, 2.02, 16.61], [2.86, 4.04, 16.61], [2.86, 0.0, 16.61], [2.86, 1.93, 16.61], [2.86, 6.15, 16.61], [4.22, 0.0, 17.97], [1.49, 0.0, 17.97], [4.35, 4.04, 18.1], [1.36, 4.04, 18.1], [2.86, 2.02, 19.46], [2.86, 6.06, 19.46], [0.0, 0.0, 19.46], [0.0, 4.04, 19.46], [0.0, 5.97, 19.46], [0.0, 2.11, 19.46], [1.36, 4.04, 20.83], [4.35, 4.04, 20.83], [1.49, 8.07, 20.98], [4.23, 8.07, 20.98], [0.0, 6.05, 22.32], [0.0, 2.02, 22.31], [2.86, 4.04, 22.31], [2.86, 8.07, 22.33], [2.86, 1.92, 22.31], [2.86, 6.15, 22.3], [4.2, 8.07, 23.74], [1.52, 8.06, 23.74], [4.32, 4.04, 23.79], [1.41, 4.05, 23.8], [2.88, 2.03, 25.12], [2.85, 5.96, 25.17], [5.72, 0.03, 25.15], [5.71, 4.04, 25.13], [5.71, 5.96, 25.08], [5.72, 2.12, 25.03], [1.31, 3.97, 26.59], [4.35, 4.01, 26.56], [0.66, 2.99, 37.93], [2.09, 5.01, 38.07], [0.66, 5.0, 36.0], [2.09, 2.99, 36.05], [0.66, 2.99, 34.06], [2.09, 5.01, 34.06], [0.67, 5.0, 32.08], [2.09, 2.99, 32.07], [0.64, 3.0, 30.09], [2.12, 5.02, 30.09], [0.77, 5.15, 28.19], [2.0, 2.99, 28.11], [0.66, 7.03, 37.93], [2.09, 0.97, 38.07], [0.66, 0.97, 36.0], [2.09, 7.02, 36.05], [0.66, 7.02, 34.06], [2.09, 0.97, 34.06], [0.66, 0.97, 32.08], [2.09, 7.03, 32.08], [0.66, 7.02, 30.14], [2.07, 0.98, 30.1], [0.63, 0.99, 28.16], [2.1, 7.13, 28.16], [3.52, 2.99, 37.93], [4.94, 5.01, 38.07], [3.52, 5.0, 36.0], [4.94, 2.99, 36.05], [3.52, 2.99, 34.06], [4.94, 5.01, 34.06], [3.52, 5.01, 32.08], [4.94, 2.99, 32.07], [3.51, 3.0, 30.09], [4.97, 5.02, 30.09], [3.64, 5.13, 28.18], [4.87, 2.95, 28.05], [3.52, 7.03, 37.93], [4.94, 0.97, 38.07], [3.52, 0.97, 36.0], [4.94, 7.02, 36.05], [3.52, 7.02, 34.06], [4.94, 0.97, 34.06], [3.51, 0.97, 32.08], [4.95, 7.03, 32.09], [3.53, 7.02, 30.14], [4.94, 0.97, 30.09], [3.48, 1.01, 28.19], [4.95, 7.12, 28.07]], "largest_force_eV_per_A": 0.019}, "notes_on_the_results": {"warnings": ["Ba₂MgWO₆'s bare levels, and so the dipole, are those of its partly filled plane, and may be far from a real surface's. So may the line-up, where the crystals hardly bond.", "The Fermi level has reached r²SCAN's own conduction band, whose carriers hold it back, so the barriers are less sure. The edges are read just behind the relaxed atoms."]}, "run_times": ["structure search with the learned potential PET-MAD and D3 (118 atoms): 193 s on 16 vCPUs (AMD EPYC).", "r²SCAN+rVV10 potentials and edges of a bulk crystal in our DFT code (10 atoms): 14 s on 16 vCPUs (AMD EPYC).", "HSE06 band edges of a bulk crystal in our DFT code (10 atoms): 14 s on 16 vCPUs (AMD EPYC).", "r²SCAN+rVV10 relaxation of a slab in our DFT code, 3 runs (48 to 118 atoms): 49 to 347 s each on 16 vCPUs (AMD EPYC, Intel Xeon).", "r²SCAN+rVV10 single point of a slab in our DFT code, 3 runs (48 to 118 atoms): 49 to 268 s each on 16 vCPUs (AMD EPYC, Intel Xeon)."]}